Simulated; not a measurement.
{"formula": "BaSi2S5", "space_group": "Fd-3m", "property": "infrared spectrum", "method": {"name": "r²SCAN+rVV10, from the harmonic vibrations at Γ and the Born charges, with the response to a field in r²SCAN", "program": "dft", "known_error": "In our tests of r²SCAN on 200 measured infrared and Raman lines of 41 crystals, half of the frequencies were within 1.6% and nine in ten within 7%, soft ones worst, but no intensity was compared with a measurement."}, "notes": ["Only a few kinds of bond are examined in naming a mode's motion, so it may also stretch others.", "The lines are at their harmonic, transverse frequencies, and a negative one is imaginary. Stability away from Γ wasn't calculated. Intensities are areas, averaged over directions and for a mole of the formula as it's written. A relative one has the largest as 100, and is null where symmetry forbids the line. Only the main shares of the kinetic energy are given.", "The remaining notes are on the crystal's structure and ground state.", "The gap in r²SCAN+rVV10 is typically 20 to 30% too narrow, by our tests."], "values": {"infrared_active_lines": 8, "strongest_line_cm-1": null, "as_calculated_for_the_unstable_structure": {"strongest_line_cm-1": 539, "its_intensity_km_per_mol": 1467, "total_intensity_km_per_mol": 2864, "highest_polar_longitudinal_frequency_cm-1": 597, "lines": [{"frequency_cm-1": -29, "symmetry": "T2u", "relative_intensity": null, "raman_active": false, "kinetic_energy": "Ba 74%, S 22%"}, {"frequency_cm-1": 40, "symmetry": "Eu", "relative_intensity": null, "raman_active": false, "kinetic_energy": "Ba 95%"}, {"frequency_cm-1": 67, "symmetry": "T1u", "relative_intensity": 15, "raman_active": false, "kinetic_energy": "Ba 57%, S 34%"}, {"frequency_cm-1": 74, "symmetry": "T2g", "relative_intensity": null, "raman_active": true, "kinetic_energy": "S 73%, Si 27%", "motion": "shifts Si₄S₁₀ groups"}, {"frequency_cm-1": 76, "symmetry": "T1g", "relative_intensity": null, "raman_active": false, "kinetic_energy": "S 89%", "motion": "turns Si₄S₁₀ groups"}, {"frequency_cm-1": 78, "symmetry": "T1u", "relative_intensity": 0, "raman_active": false, "kinetic_energy": "Ba 88%"}, {"frequency_cm-1": 90, "symmetry": "T2u", "relative_intensity": null, "raman_active": false, "kinetic_energy": "S 72%, Ba 18%"}, {"frequency_cm-1": 113, "symmetry": "A2u", "relative_intensity": null, "raman_active": false, "kinetic_energy": "Ba 98%"}, {"frequency_cm-1": 127, "symmetry": "T1g", "relative_intensity": null, "raman_active": false, "kinetic_energy": "S 85%", "motion": "bends Si₄S₁₀ groups"}, {"frequency_cm-1": 133, "symmetry": "T2u", "relative_intensity": null, "raman_active": false, "kinetic_energy": "S 82%", "motion": "bends Si₄S₁₀ groups"}, {"frequency_cm-1": 147, "symmetry": "Eg", "relative_intensity": null, "raman_active": true, "kinetic_energy": "S 70%, Si 30%", "motion": "bends Si₄S₁₀ groups"}, {"frequency_cm-1": 152, "symmetry": "Eu", "relative_intensity": null, "raman_active": false, "kinetic_energy": "S 71%, Si 29%", "motion": "bends Si₄S₁₀ groups"}, {"frequency_cm-1": 171, "symmetry": "T1u", "relative_intensity": 9, "raman_active": false, "kinetic_energy": "S 85%", "motion": "bends Si₄S₁₀ groups"}, {"frequency_cm-1": 174, "symmetry": "T2g", "relative_intensity": null, "raman_active": true, "kinetic_energy": "S 91%", "motion": "bends Si₄S₁₀ groups"}, {"frequency_cm-1": 184, "symmetry": "Eu", "relative_intensity": null, "raman_active": false, "kinetic_energy": "S 95%", "motion": "bends Si₄S₁₀ groups"}, {"frequency_cm-1": 192, "symmetry": "Eg", "relative_intensity": null, "raman_active": true, "kinetic_energy": "S 99%", "motion": "bends Si₄S₁₀ groups"}, {"frequency_cm-1": 205, "symmetry": "T2g", "relative_intensity": null, "raman_active": true, "kinetic_energy": "S 91%", "motion": "bends Si₄S₁₀ groups"}, {"frequency_cm-1": 206, "symmetry": "T1u", "relative_intensity": 7, "raman_active": false, "kinetic_energy": "S 81%", "motion": "bends Si₄S₁₀ groups"}, {"frequency_cm-1": 212, "symmetry": "T2u", "relative_intensity": null, "raman_active": false, "kinetic_energy": "S 73%, Si 26%", "motion": "bends Si₄S₁₀ groups"}, {"frequency_cm-1": 215, "symmetry": "T1g", "relative_intensity": null, "raman_active": false, "kinetic_energy": "S 75%, Si 25%", "motion": "bends Si₄S₁₀ groups"}, {"frequency_cm-1": 242, "symmetry": "T1u", "relative_intensity": 2, "raman_active": false, "kinetic_energy": "S 73%, Si 27%", "motion": "bends Si₄S₁₀ groups"}, {"frequency_cm-1": 247, "symmetry": "T2g", "relative_intensity": null, "raman_active": true, "kinetic_energy": "S 75%, Si 25%", "motion": "bends Si₄S₁₀ groups"}, {"frequency_cm-1": 278, "symmetry": "A1g", "relative_intensity": null, "raman_active": true, "kinetic_energy": "S 65%, Si 35%", "motion": "bends Si₄S₁₀ groups"}, {"frequency_cm-1": 287, "symmetry": "A2u", "relative_intensity": null, "raman_active": false, "kinetic_energy": "S 66%, Si 31%", "motion": "bends Si₄S₁₀ groups"}, {"frequency_cm-1": 375, "symmetry": "A1g", "relative_intensity": null, "raman_active": true, "kinetic_energy": "S 99%", "motion": "stretches Si–S symmetrically"}, {"frequency_cm-1": 376, "symmetry": "A2u", "relative_intensity": null, "raman_active": false, "kinetic_energy": "S 99%", "motion": "stretches Si–S symmetrically"}, {"frequency_cm-1": 389, "symmetry": "T1u", "relative_intensity": 1, "raman_active": false, "kinetic_energy": "S 96%", "motion": "stretches Si–S"}, {"frequency_cm-1": 394, "symmetry": "T2g", "relative_intensity": null, "raman_active": true, "kinetic_energy": "S 97%", "motion": "stretches Si–S"}, {"frequency_cm-1": 465, "symmetry": "T1g", "relative_intensity": null, "raman_active": false, "kinetic_energy": "S 51%, Si 49%", "motion": "stretches Si–S antisymmetrically"}, {"frequency_cm-1": 467, "symmetry": "T2u", "relative_intensity": null, "raman_active": false, "kinetic_energy": "S 51%, Si 49%", "motion": "stretches Si–S antisymmetrically"}, {"frequency_cm-1": 533, "symmetry": "T2g", "relative_intensity": null, "raman_active": true, "kinetic_energy": "Si 64%, S 36%", "motion": "stretches Si–S"}, {"frequency_cm-1": 536, "symmetry": "Eg", "relative_intensity": null, "raman_active": true, "kinetic_energy": "Si 69%, S 31%", "motion": "stretches Si–S"}, {"frequency_cm-1": 539, "symmetry": "T1u", "relative_intensity": 100, "raman_active": false, "kinetic_energy": "Si 63%, S 37%", "motion": "stretches Si–S"}, {"frequency_cm-1": 557, "symmetry": "Eu", "relative_intensity": null, "raman_active": false, "kinetic_energy": "Si 71%, S 29%", "motion": "stretches Si–S"}, {"frequency_cm-1": 570, "symmetry": "T1u", "relative_intensity": 60, "raman_active": false, "kinetic_energy": "Si 61%, S 39%", "motion": "stretches Si–S"}, {"frequency_cm-1": 581, "symmetry": "T2g", "relative_intensity": null, "raman_active": true, "kinetic_energy": "Si 62%, S 38%", "motion": "stretches Si–S"}, {"frequency_cm-1": 613, "symmetry": "A2u", "relative_intensity": null, "raman_active": false, "kinetic_energy": "Si 67%, S 33%", "motion": "stretches Si–S"}, {"frequency_cm-1": 617, "symmetry": "A1g", "relative_intensity": null, "raman_active": true, "kinetic_energy": "Si 64%, S 36%", "motion": "stretches Si–S"}]}}, "structure": {"origin_choice": 2, "cell": {"a": 14.706}, "sites": [["Ba", "16c", 0, 0, 0], ["Si", "32e", 0.2928, 0.2928, 0.2928], ["S", "32e", 0.2117, 0.2117, 0.2117], ["S", "48f", 0.4548, 0.125, 0.125]], "relaxed_in": "r²SCAN+rVV10", "starting_structure": "a guess, made by putting other elements into another crystal's structure, and relaxing or resizing it with learned potentials"}, "ground_state": {"method": "r²SCAN+rVV10", "program": "dft", "energy_above_hull_meV_per_atom": 0, "magnetic_order": "none"}, "notes_on_the_results": {"notes": ["By symmetry, the optical modes are 3A1g + 3Eg + 7T2g, seen in Raman spectra alone; 8T1u, seen in infrared spectra alone; and 4A2u + 4Eu + 4T1g + 5T2u, seen in neither.", "No line or strength counts as a value, since the structure is unstable.", "The Born charges, as means over directions and each element's atoms, are 3.05 for Ba, 2.46 for Si and −1.60 for S. A line's dipole needn't follow from the mean Born charges, since their principal values run from −2.89 to −0.59 for S. A flat surface's strongest phonon polariton, at which the permittivity is −1, lies at 591 cm⁻¹, and most of its motion is that of lines of higher frequency than the one at 539 cm⁻¹.", "An imaginary frequency means that in r²SCAN+rVV10 the crystal would distort along that vibration. Moving the atoms along the vibration at 29i cm⁻¹ would lower the space group to I-42d, R32 or Ima2, or further, depending on how its components are combined."]}, "run_times": {"this_property": ["r²SCAN+rVV10 finite-difference Γ-point phonons with their ground state (32 atoms, 16 k-points): 60 s on 16 vCPUs (AMD EPYC).", "r²SCAN DFPT permittivity and Born charges with their ground state (32 atoms, 16 k-points, further k-points of its own for the field's response): 19 s on 16 vCPUs (AMD EPYC).", "Together these used 21 vCPU-minutes."]}}